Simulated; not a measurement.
{"material": "P4₂/mnm GeO₂(100) on F-43m GaN(100)", "family": "junctions of semiconductors and insulators", "design": {"substrate": "GaN F-43m", "film": "GeO2", "fit": 1}, "method": "One abrupt interface between two stoichiometric slabs in vacuum, at 0 K, with the film strained to the substrate. Indices are on the axes of each space group's standard setting. Each crystal was relaxed beforehand in r²SCAN+rVV10 in VASP. The learned potential PET-MAD ranked its faces and endings, and with D3 chose the arrangement, and but for magnetic metals and some other magnets set the film's thinning and inner displacements and each slab's far face, which DFT holds as they are. r²SCAN+rVV10 in our DFT code (PAW, 480 eV, dipole correction) relaxed up to 6 Å on each side of the interface, and the same atoms of each slab alone, for up to three pairs of endings. The values are those of the pair with the highest work of separation less the cost of its two cuts, which is the potential's less what the bare slabs gain in DFT. Band edges are those of the unstrained bulk crystals in HSE06, plus any spin–orbit shift from r²SCAN in VASP, lined up by the atoms' potentials in each slab's middle, and followed to the interface along any field there.", "check_against_measurements": {"summary": "The valence offsets were compared with published measurements on 103 pairs, whatever face was measured, and the conduction offsets on 40, many of them derived from measured gaps. They were 0.91 and 0.93 eV off (root mean square). Half of the valence offsets were within 0.38 eV, but 19 missed by over 1 eV, and the worst by 3.9 eV. Sorted afterwards, those with a face that is said to be made neutral by a partly filled plane, or with a warning of a field, did no better than predicting no change, and those with a gap of over 6 eV were about 1.2 eV off. The work and the dipole are unchecked. About a fifth of the library was added after this comparison: most of its magnets, ordered alloys and semimetals, every crystal of over 24 atoms, and those with Pr, Nd or a noble gas.", "properties": {"valence offset": {"bar": "missed, with a mean error in a change of 0.92 eV, against a bar of 0.35 and 1.76 for predicting no change", "least_change_taken_as_resolved": "0.95 eV"}, "conduction offset": {"bar": "missed, with a mean error in a change of 0.70 eV, against a bar of 0.35 and 1.42 for predicting no change", "least_change_taken_as_resolved": "0.95 eV"}}}, "known_limit": "Our DFT code often warns that a k-mesh, which is shifted off Γ, lacks the crystal's symmetry. For 107 bulk crystals with that warning, the HSE06 gaps were within 0.1 eV of VASP's. Its effect on the slabs is untested.", "warnings": ["Nothing tests how far the two crystals would react in time, or whether this interface could be grown. Other faces, endings or oxygen contents can give very different values."], "caution": "Some of these results are doubtful; see the notes after them.", "substrate": {"formula": "GaN", "space_group": "F-43m", "lattice_lengths_A": [4.497, 4.497, 4.497], "face": "(100)", "cells_in_the_ending": 2, "outer_planes_before_relaxing": "N, Ga₂ at 1.1 Å, N₂ at 2.2 Å", "on_the_relaxed_bare_face": "each element's outermost atom lies at a depth of 0.0 Å for N and 1.2 Å for Ga", "hse06_gap_eV": 3.0, "r2scan_rvv10_gap_without_spin_orbit_coupling_eV": 2.14, "spin_orbit_coupling_included": true, "bare_ionisation_energy_eV": 9.23, "bare_electron_affinity_eV": 6.23}, "film": {"formula": "GeO2", "space_group": "P4_2/mnm", "lattice_lengths_A": [4.4, 4.4, 2.875], "face": "(100)", "cells_in_the_ending": 1, "outer_planes_before_relaxing": "O, Ge at 0.9 Å, O at 1.7 Å, O at 2.2 Å", "on_the_relaxed_bare_face": "each element's outermost atom lies at a depth of 0.0 Å for O and 1.0 Å for Ge", "note": "The lattice lengths are the unstrained crystal's, and the bare levels the strained film's.", "hse06_gap_eV": 3.75, "r2scan_rvv10_gap_without_spin_orbit_coupling_eV": 2.51, "spin_orbit_coupling_included": true, "bare_ionisation_energy_eV": 9.53, "bare_electron_affinity_eV": 5.78}, "fit": "3 cells of GeO₂(100) on 4 of GaN(100), with [010] along [001], in 40.4 Å² and 144 atoms; the film is strained by +4.3% and +2.2% in the plane and −3.1% along its normal", "values": {"valence_offset_eV": -1.33, "conduction_offset_eV": -0.59, "work_of_separation_J_per_m2": 3.36, "shortest_distance_across_A": 1.82, "interface_dipole_eV": -1.04, "alignment": "staggered (type II), with the lower conduction edge in GeO₂ and the higher valence edge in GaN"}, "standard_errors": {}, "definitions": {"valence_offset_eV": "The film's valence edge less the substrate's.", "conduction_offset_eV": "The film's conduction edge less the substrate's.", "work_of_separation_J_per_m2": "The energy to part the interface into two relaxed slabs, with the film still strained.", "shortest_distance_across_A": "The shortest distance between an atom of the substrate and one of the film.", "interface_dipole_eV": "How far joining raises the film's levels against the substrate's, from where a common vacuum level puts them."}, "search": ["the learned potential PET-MAD, with D3's dispersion, relaxed 32 placings of 2 pairs of endings, and has a work of separation of 3.09 J/m² for this one", "GaN(100) is made neutral by a partly filled outer plane, and ends, before relaxing and in 2 cells of its face, in N, Ga₂ at 1.1 Å, N₂ at 2.2 Å", "GeO₂ ends, before relaxing and in one cell of its face, in O, Ge at 0.9 Å, O at 1.7 Å, O at 2.2 Å"], "other_endings": [], "bonding": "shortest distance across 1.82 Å (Ge–N, the film's atom first); contacts within 1.17 times their covalent radii and 0.7 Å of both atoms' shortest: Ge–N 4.9 per nm² at 1.82 Å, O–Ga 9.9 per nm² at 1.92–1.97 Å", "structure": {"cell_A": [[3.18, 3.18, 0.0], [-6.359, 6.359, 0.0], [0.0, 0.0, 51.2]], "symbols": "N Ga Ga N N Ga Ga N N Ga Ga N N Ga Ga N N Ga Ga N N Ga Ga N N Ga Ga N N Ga Ga N N Ga Ga N N Ga Ga N N Ga Ga N N Ga Ga N N Ga Ga N N Ga Ga N N Ga Ga N N Ga Ga N N Ga Ga N N Ga Ga N O Ge O O Ge O O Ge O O Ge O O Ge O O Ge O O Ge O O Ge O O Ge O O Ge O O Ge O O Ge O O Ge O O Ge O O Ge O O Ge O O Ge O O Ge O O Ge O O Ge O O Ge O O Ge O O Ge O O Ge O", "substrate_atoms": 72, "positions_from_the_learned_potential_A": [[-0.06, 1.59, 6.84], [-3.17, 3.44, 8.05], [0.01, 2.92, 8.05], [1.59, 3.18, 9.16], [-1.59, 3.18, 9.16], [-4.75, 7.95, 10.29], [1.57, 4.77, 10.29], [-0.0, 1.59, 11.4], [0.0, 4.77, 11.41], [3.18, 3.18, 12.53], [-0.0, 3.18, 12.53], [1.59, 3.18, 13.66], [-1.59, 3.18, 13.66], [-1.59, 4.77, 14.78], [-1.59, 1.59, 14.78], [-0.0, 1.59, 15.9], [-0.0, 4.77, 15.9], [-3.18, 3.18, 17.03], [0.0, 3.18, 17.03], [1.59, 3.18, 18.15], [-1.59, 3.18, 18.15], [1.59, 1.59, 19.28], [1.59, 4.77, 19.28], [0.0, 1.59, 20.4], [-0.0, 4.77, 20.4], [-3.16, 3.17, 21.51], [0.02, 3.17, 21.53], [1.59, 3.19, 22.69], [-1.57, 3.12, 22.64], [-1.56, 4.75, 23.67], [1.59, 4.75, 23.86], [0.0, 1.61, 25.08], [-0.07, 4.76, 24.9], [-6.08, 6.25, 25.99], [-0.24, 3.29, 26.23], [-1.91, 3.45, 27.06], [-3.24, 4.77, 6.84], [0.01, 0.26, 8.05], [-3.17, 6.1, 8.05], [-1.59, 6.36, 9.16], [-4.77, 6.36, 9.16], [-1.57, 4.77, 10.29], [-1.61, 7.95, 10.29], [-3.18, 4.77, 11.4], [-3.18, 7.95, 11.41], [-0.0, 6.36, 12.53], [-3.18, 6.36, 12.53], [-1.59, 6.36, 13.66], [-4.77, 6.36, 13.66], [1.59, 1.59, 14.78], [-4.77, 4.77, 14.78], [-3.18, 4.77, 15.9], [-3.18, 7.95, 15.9], [-6.36, 6.36, 17.03], [-3.18, 6.36, 17.03], [-1.59, 6.36, 18.15], [-4.77, 6.36, 18.15], [-1.59, 4.77, 19.28], [-1.59, 7.95, 19.28], [-3.18, 4.77, 20.4], [-3.18, 7.95, 20.4], [3.16, 3.19, 21.53], [-3.19, 6.37, 21.52], [-1.58, 6.35, 22.58], [-4.8, 6.41, 22.63], [1.57, 1.61, 23.83], [-4.78, 4.78, 23.67], [-3.16, 4.81, 24.7], [-3.14, 7.9, 24.83], [-3.26, 3.28, 25.82], [-3.07, 6.28, 25.97], [-4.53, 6.06, 27.0], [-1.76, 3.77, 44.36], [-2.48, 5.18, 43.4], [-0.65, 4.88, 42.61], [-3.37, 4.28, 42.1], [0.24, 5.77, 41.26], [-1.42, 6.24, 40.4], [-1.94, 3.59, 39.99], [-2.41, 5.25, 39.13], [-0.75, 4.79, 38.27], [-3.4, 4.26, 37.86], [0.24, 5.78, 37.0], [-1.42, 6.24, 36.14], [-1.95, 3.59, 35.72], [-2.41, 5.25, 34.87], [-0.75, 4.79, 34.01], [-3.4, 4.26, 33.59], [0.24, 5.78, 32.73], [-1.4, 6.25, 31.83], [-1.96, 3.62, 31.4], [-2.38, 5.31, 30.48], [-0.72, 4.81, 29.64], [-3.42, 4.26, 29.22], [0.47, 5.8, 28.47], [-1.55, 6.48, 27.11], [-3.88, 5.89, 44.36], [-4.6, 7.3, 43.4], [-2.77, 7.0, 42.61], [-5.49, 6.4, 42.1], [-1.88, 7.89, 41.26], [-3.53, 8.36, 40.4], [-4.06, 5.71, 39.99], [-4.53, 7.37, 39.13], [-2.87, 6.91, 38.27], [-5.52, 6.38, 37.86], [-1.88, 7.9, 37.0], [-3.54, 8.36, 36.14], [-4.07, 5.71, 35.72], [-4.53, 7.37, 34.87], [-2.87, 6.91, 34.01], [-5.52, 6.38, 33.59], [-1.88, 7.9, 32.73], [-3.52, 8.35, 31.86], [-4.02, 5.7, 31.43], [-4.52, 7.32, 30.64], [-2.88, 6.93, 29.61], [-5.59, 6.39, 29.43], [-1.83, 8.04, 28.29], [-3.7, 8.62, 27.55], [0.36, 1.65, 44.36], [-0.36, 3.06, 43.4], [1.47, 2.76, 42.61], [-1.25, 2.16, 42.1], [2.36, 3.65, 41.26], [0.7, 4.12, 40.4], [0.18, 1.47, 39.99], [-0.29, 3.13, 39.13], [1.37, 2.67, 38.27], [-1.28, 2.14, 37.86], [2.36, 3.66, 37.0], [0.7, 4.12, 36.14], [0.17, 1.47, 35.72], [-0.29, 3.13, 34.87], [1.37, 2.67, 34.01], [-1.28, 2.14, 33.59], [2.36, 3.66, 32.73], [0.7, 4.15, 31.86], [0.17, 1.48, 31.54], [-0.31, 3.13, 30.69], [1.31, 2.61, 29.88], [-1.18, 2.08, 29.38], [2.25, 3.53, 28.71], [0.84, 4.03, 27.64]], "relaxed_positions_A": [[-0.06, 1.59, 6.84], [-3.17, 3.44, 8.05], [0.01, 2.92, 8.05], [1.59, 3.18, 9.16], [-1.59, 3.18, 9.16], [-4.75, 7.95, 10.29], [1.57, 4.77, 10.29], [-0.0, 1.59, 11.4], [0.0, 4.77, 11.41], [3.18, 3.18, 12.53], [0.0, 3.18, 12.53], [1.59, 3.18, 13.66], [-1.59, 3.18, 13.66], [-1.59, 4.77, 14.78], [-1.59, 1.59, 14.78], [0.0, 1.59, 15.9], [0.0, 4.77, 15.9], [-3.18, 3.18, 17.03], [0.0, 3.18, 17.03], [1.59, 3.18, 18.15], [-1.59, 3.18, 18.15], [1.59, 1.59, 19.28], [1.59, 4.77, 19.28], [0.0, 1.59, 20.4], [0.0, 4.77, 20.4], [-3.16, 3.17, 21.51], [0.02, 3.17, 21.53], [1.59, 3.19, 22.7], [-1.57, 3.12, 22.65], [-1.56, 4.75, 23.67], [1.6, 4.75, 23.87], [0.0, 1.61, 25.09], [-0.07, 4.75, 24.9], [-6.07, 6.25, 25.99], [-0.25, 3.29, 26.22], [-1.92, 3.47, 27.07], [-3.24, 4.77, 6.84], [0.01, 0.26, 8.05], [-3.17, 6.1, 8.05], [-1.59, 6.36, 9.16], [-4.77, 6.36, 9.16], [-1.57, 4.77, 10.29], [-1.61, 7.95, 10.29], [-3.18, 4.77, 11.4], [-3.18, 7.95, 11.41], [0.0, 6.36, 12.53], [-3.18, 6.36, 12.53], [-1.59, 6.36, 13.66], [-4.77, 6.36, 13.66], [1.59, 1.59, 14.78], [-4.77, 4.77, 14.78], [-3.18, 4.77, 15.9], [-3.18, 7.95, 15.9], [-6.36, 6.36, 17.03], [-3.18, 6.36, 17.03], [-1.59, 6.36, 18.15], [-4.77, 6.36, 18.15], [-1.59, 4.77, 19.28], [-1.59, 7.95, 19.28], [-3.18, 4.77, 20.4], [-3.18, 7.95, 20.4], [3.16, 3.19, 21.53], [-3.19, 6.37, 21.51], [-1.58, 6.35, 22.58], [-4.8, 6.41, 22.63], [1.58, 1.61, 23.83], [-4.78, 4.78, 23.67], [-3.16, 4.81, 24.7], [-3.14, 7.9, 24.84], [-3.26, 3.29, 25.82], [-3.07, 6.28, 25.97], [-4.52, 6.09, 27.02], [-1.76, 3.79, 44.35], [-2.47, 5.19, 43.4], [-0.65, 4.9, 42.6], [-3.37, 4.3, 42.09], [0.24, 5.79, 41.25], [-1.41, 6.26, 40.4], [-1.94, 3.61, 39.98], [-2.4, 5.26, 39.12], [-0.75, 4.8, 38.26], [-3.4, 4.27, 37.85], [0.25, 5.79, 36.99], [-1.41, 6.25, 36.13], [-1.94, 3.6, 35.72], [-2.4, 5.26, 34.86], [-0.75, 4.8, 34.0], [-3.4, 4.27, 33.59], [0.25, 5.79, 32.73], [-1.4, 6.26, 31.83], [-1.95, 3.62, 31.41], [-2.38, 5.32, 30.48], [-0.72, 4.82, 29.65], [-3.42, 4.27, 29.23], [0.46, 5.8, 28.47], [-1.55, 6.49, 27.13], [-3.88, 5.91, 44.35], [-4.59, 7.31, 43.4], [-2.77, 7.02, 42.6], [-5.49, 6.42, 42.09], [-1.88, 7.91, 41.25], [-3.53, 8.38, 40.4], [-4.06, 5.73, 39.98], [-4.52, 7.38, 39.12], [-2.87, 6.92, 38.26], [-5.52, 6.39, 37.85], [-1.87, 7.91, 36.99], [-3.53, 8.37, 36.13], [-4.06, 5.72, 35.72], [-4.52, 7.38, 34.86], [-2.87, 6.92, 34.0], [-5.52, 6.39, 33.59], [-1.87, 7.91, 32.73], [-3.52, 8.36, 31.87], [-4.02, 5.72, 31.45], [-4.52, 7.33, 30.63], [-2.88, 6.94, 29.61], [-5.59, 6.41, 29.44], [-1.82, 8.05, 28.29], [-3.7, 8.62, 27.56], [0.36, 1.67, 44.35], [-0.35, 3.07, 43.4], [1.47, 2.78, 42.6], [-1.25, 2.18, 42.09], [2.36, 3.67, 41.25], [0.71, 4.14, 40.4], [0.18, 1.49, 39.98], [-0.28, 3.14, 39.12], [1.37, 2.68, 38.26], [-1.28, 2.15, 37.85], [2.37, 3.67, 36.99], [0.71, 4.13, 36.13], [0.18, 1.48, 35.72], [-0.28, 3.14, 34.86], [1.37, 2.68, 34.0], [-1.28, 2.15, 33.59], [2.37, 3.67, 32.73], [0.7, 4.16, 31.88], [0.17, 1.49, 31.53], [-0.3, 3.14, 30.68], [1.33, 2.64, 29.89], [-1.18, 2.1, 29.38], [2.26, 3.55, 28.71], [0.82, 4.04, 27.65]], "largest_force_eV_per_A": 0.041}, "notes_on_the_results": {"warnings": ["The slab of GaN carries a field, by which its levels are put 0.19 eV higher at the interface than in its middle. The values are less sure for that.", "Alone, the slab of GaN has states deep in its gap, as a face that isn't fully reconstructed does. Its bare levels, the dipole and the work may therefore be far from a real surface's, and so may the line-up where the crystals hardly bond.", "The crystals have begun to react or mix, and the values include that. These atoms have lost at least half of their shortest bonds to their own crystal, and are bonded to the other: 1 O of GeO₂ (from Ge to Ga)."]}, "run_times": ["structure search with the learned potential PET-MAD and D3 (144 atoms): 365 s on 16 vCPUs (AMD EPYC).", "r²SCAN+rVV10 potentials and edges of a bulk crystal in our DFT code, 2 runs (2 to 6 atoms): 4 to 6 s each on 16 vCPUs (AMD EPYC).", "HSE06 band edges of a bulk crystal in our DFT code, 2 runs (2 to 6 atoms): 4 to 5 s each on 16 vCPUs (AMD EPYC).", "r²SCAN+rVV10 relaxation of a slab in our DFT code, 3 runs (72 to 144 atoms): 24 to 314 s each on 16 vCPUs (AMD EPYC).", "r²SCAN+rVV10 single point of a slab in our DFT code, 3 runs (72 to 144 atoms): 39 to 216 s each on 16 vCPUs (AMD EPYC)."]}